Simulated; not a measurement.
{"series": "Local modes of C_O–S_O in monoclinic HfO₂, by charge", "what_changes": "the charge", "about": "These values are gathered from the members' own records, and the series may have further members that aren't given here. A pair of members is compared in the methods that have both. The methods disagree on it if two put it in opposite orders, each by more than any stated margin, and it's otherwise too close to tell if one is within that margin. Signs are counted likewise. A percentage is null where the mean size is within the margin. Agreement between methods doesn't show that they're right.", "quantities": [{"quantity": "the harmonic wavenumber of the highest local vibrational mode of the defect's light atoms and their neighbours, in cm⁻¹", "methods_and_checks": ["Plane-wave PAW DFT in VASP, by finite displacements, in cells of 64 to 224 sites. Each method relaxes the defect itself, on one fixed lattice. A mode counts as local only outside the host's phonon bands, so a defect with none may still vibrate faster than one whose mode lies in a gap between them. Another method's value is for the mode that is highest in r²SCAN, though it may not be that method's own highest. It's r²SCAN's value times their ratio, which may be from a smaller cell or fewer k-points. A small v is a vacancy. For modes of heavier atoms, r²SCAN passed a check against 45 measured lines in semiconductors, with none in an oxide. It found no mode for one. Its harmonic values of the rest were 2.0% off on average and 9% at worst, and its changes between defects in one host were 8% off, with the right sign in 269 of the 270 that were over 3%. HSE06 was about 2% off, and PBEsol and RPBE 3 to 4% too low."], "members": [{"member": "-2", "note": "In r²SCAN it lies 6% above the host's phonon bands, but so near them that the longest longitudinal optical waves, which the cell lacks, may reach it. The light atom with the largest share is C (81%), which is nearest to Hf at 2.09 Å and Hf at 2.11 Å.", "r²SCAN": 869.0, "HSE06": 867.0, "PBEsol": 846.0, "RPBE": 870.0}, {"member": "+1", "note": "In r²SCAN it lies 3% above the host's phonon bands, but so near them that the longest longitudinal optical waves, which the cell lacks, may reach it. The light atom with the largest share is C (76%), which is nearest to S at 1.73 Å and Hf at 2.20 Å.", "r²SCAN": 848.0, "HSE06": 866.0, "PBEsol": 861.0, "RPBE": 841.0}, {"member": "+2", "note": "In r²SCAN no such mode was found. Its form may be metastable in r²SCAN."}, {"member": "+4", "note": "In r²SCAN it lies 61% above the host's phonon bands. The light atom with the largest share is C (61%), which is nearest to O at 1.30 Å and O at 1.34 Å.", "r²SCAN": 1321.0, "HSE06": 1382.0, "PBEsol": 1302.0, "RPBE": 1290.0}], "agreement": {"margin": 10.0, "all methods": {"on_each_member's_sign": {"agree": 3, "disagree": 0}, "on_each_pair's_order": {"agree": 2, "disagree": 1}}, "HSE06 against r²SCAN": {"on_each_member's_sign": {"agree": 3, "disagree": 0}, "on_each_pair's_order": {"agree": 2, "disagree": 0, "too_close_to_tell": 1}, "mean_difference": 25.7, "mean_absolute_difference_as_percent_of_the_mean_size": 2.7, "mean_absolute_difference_in_changes_between_members_as_percent_of_their_mean_size": 13.3}, "PBEsol against r²SCAN": {"on_each_member's_sign": {"agree": 3, "disagree": 0}, "on_each_pair's_order": {"agree": 2, "disagree": 1}, "mean_difference": -9.67, "mean_absolute_difference_as_percent_of_the_mean_size": 1.8, "mean_absolute_difference_in_changes_between_members_as_percent_of_their_mean_size": 7.6}, "RPBE against r²SCAN": {"on_each_member's_sign": {"agree": 3, "disagree": 0}, "on_each_pair's_order": {"agree": 3, "disagree": 0}, "mean_difference": -12.3, "mean_absolute_difference_as_percent_of_the_mean_size": 1.3, "mean_absolute_difference_in_changes_between_members_as_percent_of_their_mean_size": 6.8}}}]}